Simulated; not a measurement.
{"formula": "Pd12Au6In", "space_group": "R-3", "property": "orbital make-up of the electronic states", "method": {"name": "r²SCAN, with Löwdin's projections of the states", "program": "our DFT code", "known_error": "In our tests on 61 crystals, our DFT code and VASP agreed within 0.05 eV on a centre and 1 point on a share nine times in ten, but another choice of orbitals often changes a share by 10 to 60% of itself, and typically moves a centre by 0.1 eV, or by 0.3 for an early metal's d and 0.7 for a metal's p."}, "notes": ["Our DFT code projects the states on free atoms' orbitals, made orthogonal by Löwdin's method, and our own script averages over energy, so counts and shares are approximate.", "A shell's centre is the mean energy of the middle 80% of its filled states, over all its element's atoms, and its marks are the means around their 10% and 90% points. Its count includes its share of the bonds, so a formally empty shell has one too.", "Energies are from the Fermi level, and states are counted down to −12 eV, or −17 for In 5s and In 5p. A shell may have gaps between its marks, so its centre is a mean and needn't be a level. Weight in a distant band can pull a mark far out, and the centre too.", "Densities of states are of both spins, and are converged to about 5%, except beside narrow peaks and in dips. Those at the Fermi level are averaged over about 0.1 eV, so beside a steep edge they take in its tail.", "The rest of the states lies in shells that aren't named, such as most elements' outer s, or in no orbital, as between the atoms. Most metals' empty p shells aren't projected on, so their neighbours' counts and shares take in part of that weight.", "These states are calculated without spin–orbit coupling, which would split Au 5d and In 5p."], "values": {"filled_shells": {"Pd 4d": {"electrons_per_atom": 9.4, "centre_eV": -2.16, "lower_mark_eV": -4.5, "upper_mark_eV": -0.5}, "Au 5d": {"electrons_per_atom": 9.7, "centre_eV": -3.97, "lower_mark_eV": -5.5, "upper_mark_eV": -1.4}, "In 5s": {"electrons_per_atom": 1.1, "centre_eV": -6.34, "lower_mark_eV": -7.6, "upper_mark_eV": -2.1}, "In 5p": {"electrons_per_atom": 1.9, "centre_eV": -3.56, "lower_mark_eV": -5.5, "upper_mark_eV": -1.3}}, "states_at_the_fermi_level_per_eV_per_atom": 0.76, "mean_states_per_eV_per_atom_in_ranges_from_the_fermi_level": {"−1.5 to 0 eV": 1.72, "−0.3 to 0 eV": 1.24, "0 to 0.3 eV": 0.4, "0 to 1.5 eV": 0.3}, "shares_at_the_fermi_level_percent": {"Pd 4d": 84, "Au 5d": 8, "In 5p": 1, "the rest": 7}, "states_at_the_fermi_level_per_eV_per_atom_of_its_element": {"Pd 4d": 1.01, "Au 5d": 0.19, "In 5s": 0.052, "In 5p": 0.14}}, "structure": {"cell": {"a": 12.31, "c": 6.916}, "sites": [["Pd", "18f", 0.0174, 0.1393, 0.6672], ["Pd", "18f", 0.0714, 0.5615, 0.6661], ["Au", "18f", 0.034, 0.279, 0.3331], ["In", "3a", 0, 0, 0]], "relaxed_in": "r²SCAN", "starting_structure": "a guess, made by putting other elements into another crystal's structure, and relaxing or resizing it with learned potentials"}, "ground_state": {"method": "r²SCAN", "program": "our DFT code", "energy_above_hull_meV_per_atom": 4, "magnetic_order": "none"}, "notes_on_the_results": {"notes": ["Within 1.5 eV of the Fermi level the density of states, per eV and atom and averaged over about 0.1 eV, is highest (2.05) at −0.45 eV. Within 1.5 eV of the Fermi level it is lowest (0.22) at +1.20 eV."]}, "run_times": {"this_property": ["Our DFT code, r²SCAN single point with density of states (19 atoms, 6×6×6 k-mesh, 12×12×12 k-mesh for the density of states): 2.5 min on 16 vCPUs (Intel Xeon)."]}}